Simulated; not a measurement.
{"property": "energy of slip along a plane", "host": "FeAl", "host_structure": "B2", "slip": "slip by 1/2[1 -1 1] on (1 1 0)", "series": ["The slip by 1/2[1 -1 1] on (1 1 0) in B2 crystals", "Slip in B2 FeAl"], "definition": "It's the generalised stacking-fault energy: the excess over the perfect crystal, for each unit of area, as the crystal above a plane slips on that below. Its highest value is the unstable fault energy, and isn't a dislocation's Peierls barrier. On the straight path the atoms and the cell relax only along the normal. On the free path they also relax sideways, at right angles to the vector. No atom relaxes along the vector, and the plane keeps its smallest cell, so a lower route may exist.", "method": "r²SCAN, with plane waves and PAW, in a leaning periodic cell of 22 atoms with no vacuum, and one slip plane in its 22 Å. The learned potential PET-MAD mapped 99 shifts, up to 0.9 Å to either side of the straight path. Its lowest route gave the free path's starts. The plane waves faded out smoothly about a cutoff of 510 eV, with Gaussian smearing of 0.2 eV, and energies are taken to zero width. It was relaxed on 12×8×2 k-points, and its energy is on 20×14×2. r²SCAN gives the perfect crystal a moment of up to 0.81 μB an atom, though it isn't a magnet, so every run was without spin. PBEsol, RPBE and LDA repeated the highest points and the end as single points on r²SCAN's structures, at 390, 390 and 390 eV. The structures were scaled by 0.999 for PBEsol, 1.017 for RPBE and 0.989 for LDA, which brings the pure host to that functional's own volume. There is no spin–orbit coupling, and no vibration or temperature. Neighbours are listed out to 3.00 Å, or to 1.22 times the nearest one's distance if that is more.", "known_errors": "The energy of slip hasn't been checked against measurements. Cells half as long again moved six curves' tops by 0.3% on average. A search on a wider grid, with about four times the points, found no lower unbroken path for any of 20 curves drawn at random.", "geometry_r2SCAN": {"vector_in_the_printed_cells_ang": [-1.422, -2.011, 0.0], "its_length_ang": 2.463, "gap_between_the_atomic_planes_ang": 2.011}, "straight_path": {"highest_energy_mJ_per_m2": {"r2SCAN": 806, "PBEsol": 854, "RPBE": 756, "LDA": 897}, "agreement": "The methods agree on the sign. They span 141, or 17% of their mean size.", "its_share_of_the_vector": 0.5, "steepest_slope_r2SCAN_GPa": 10.9, "curve_r2SCAN": {"share_of_the_vector": [0.1, 0.2, 0.3, 0.4, 0.5, 0.6, 0.7, 0.8, 0.9, 1.0], "energy_mJ_per_m2": [126, 382, 614, 762, 806, 726, 540, 335, 171, 107], "restoring_stress_GPa": [9.16, 10.82, 8.56, 4.51, -0.34, -5.69, -8.28, -7.92, -5.1, 0.0], "expansion_along_the_normal_ang": [0.02, 0.05, 0.1, 0.14, 0.16, 0.17, 0.16, 0.14, 0.13, 0.12], "shortest_distance_across_the_plane_ang": ["Fe–Al 2.41", "Fe–Al 2.39", "Fe–Al 2.40", "Fe–Fe 2.32", "Fe–Fe 2.26", "Fe–Fe 2.23", "Fe–Fe 2.22", "Fe–Fe 2.24", "Fe–Fe 2.28", "Fe–Fe 2.36"]}, "at_the_highest_point_r2SCAN": {"on_the_coarser_mesh_mJ_per_m2": 807, "nearest_inequivalent_atoms": [{"element": "Fe", "height_ang": -3.0, "neighbours_ang": "2 Al at 2.395, 2 Al at 2.453, 4 Al at 2.463, 2 Fe at 2.819, 2 Fe at 2.844, 2 Fe at 2.958", "bader_charge_e": -2.31}, {"element": "Al", "height_ang": -2.96, "neighbours_ang": "6 Fe at 2.464, 2 Fe at 2.561, 2 Al at 2.758, 2 Al at 2.844, 2 Al at 2.863", "bader_charge_e": 2.0}, {"element": "Al", "height_ang": -1.07, "neighbours_ang": "2 Fe at 2.395, 5 Fe at 2.474, 1 Al at 2.683, 2 Al at 2.758, 2 Al at 2.844", "bader_charge_e": 1.91}, {"element": "Fe", "height_ang": -0.83, "neighbours_ang": "1 Fe at 2.264, 5 Al at 2.474, 2 Al at 2.561, 2 Fe at 2.844, 2 Fe at 2.958", "bader_charge_e": -1.62}, {"element": "Fe", "height_ang": 1.07, "neighbours_ang": "1 Fe at 2.264, 5 Al at 2.474, 2 Al at 2.561, 2 Fe at 2.844, 2 Fe at 2.958", "bader_charge_e": -1.62}, {"element": "Al", "height_ang": 1.31, "neighbours_ang": "2 Fe at 2.395, 5 Fe at 2.474, 1 Al at 2.683, 2 Al at 2.758, 2 Al at 2.844", "bader_charge_e": 1.91}], "cell_ang": [[2.844, 0.0, 0.0], [0.0, 4.022, 0.0], [-0.711, 1.005, 22.281]], "atoms_ang": ["Fe 0.000 2.011 0.924", "Al 1.422 4.022 0.918", "Fe 0.000 4.022 2.924", "Al 1.422 2.011 2.939", "Fe 0.000 2.011 4.955", "Al 1.422 4.022 4.932", "Fe 0.000 4.022 6.931", "Al 1.422 2.011 6.971", "Fe 0.000 2.011 9.101", "Al 1.422 4.022 8.859", "Fe 2.133 3.016 11.001", "Al 0.711 1.005 11.242", "Fe 2.133 1.005 13.170", "Al 0.711 3.016 13.130", "Fe 2.133 3.016 15.146", "Al 0.711 1.005 15.169", "Fe 2.133 1.005 17.177", "Al 0.711 3.016 17.162", "Fe 2.133 3.016 19.177", "Al 0.711 1.005 19.184", "Fe 2.133 1.005 21.191", "Al 0.711 3.016 21.191"]}}, "free_path": {"highest_energy_mJ_per_m2": {"r2SCAN": 781, "PBEsol": 838, "RPBE": 744, "LDA": 883}, "agreement": "The methods agree on the sign. They span 139, or 17% of their mean size.", "its_share_of_the_vector": 0.52, "curve_r2SCAN": {"share_of_the_vector": [0.1, 0.2, 0.3, 0.4, 0.5, 0.52, 0.6, 0.7, 0.8, 0.9, 1.0], "energy_mJ_per_m2": [85.0, 253, 475, 671, 776, 781, 721, 506, 279, 141, 107], "restoring_stress_GPa": [5.94, 8.64, 9.68, 6.87, 1.67, 0.26, -6.12, -9.72, -7.98, -3.24, -0.01], "expansion_along_the_normal_ang": [0.01, 0.04, 0.1, 0.14, 0.17, 0.17, 0.16, 0.15, 0.13, 0.12, 0.12], "move_to_the_side_ang": [0.09, 0.17, 0.19, 0.14, 0.05, 0.03, -0.06, -0.14, -0.18, -0.14, 0.0], "shortest_distance_across_the_plane_ang": ["Fe–Al 2.45", "Fe–Fe 2.37", "Fe–Fe 2.25", "Fe–Fe 2.20", "Fe–Fe 2.20", "Fe–Fe 2.21", "Fe–Fe 2.24", "Fe–Fe 2.27", "Fe–Fe 2.31", "Fe–Fe 2.34", "Fe–Fe 2.36"]}, "at_the_highest_point_r2SCAN": {"on_the_coarser_mesh_mJ_per_m2": 782, "nearest_inequivalent_atoms": [{"element": "Fe", "height_ang": -3.0, "neighbours_ang": "1 Al at 2.385, 1 Al at 2.405, 2 Al at 2.454, 4 Al at 2.463, 2 Fe at 2.822, 2 Fe at 2.844, 1 Fe at 2.950, 1 Fe at 2.973", "bader_charge_e": -2.32}, {"element": "Al", "height_ang": -2.96, "neighbours_ang": "4 Fe at 2.463, 2 Fe at 2.467, 1 Fe at 2.553, 1 Fe at 2.581, 1 Al at 2.750, 1 Al at 2.769, 2 Al at 2.844, 2 Al at 2.862", "bader_charge_e": 2.0}, {"element": "Al", "height_ang": -1.07, "neighbours_ang": "1 Fe at 2.385, 1 Fe at 2.405, 1 Fe at 2.467, 2 Fe at 2.475, 1 Fe at 2.483, 1 Fe at 2.517, 1 Al at 2.649, 1 Al at 2.750, 1 Al at 2.769, 2 Al at 2.844", "bader_charge_e": 1.91}, {"element": "Fe", "height_ang": -0.82, "neighbours_ang": "1 Fe at 2.206, 1 Al at 2.467, 2 Al at 2.475, 1 Al at 2.483, 1 Al at 2.517, 1 Al at 2.553, 1 Al at 2.581, 2 Fe at 2.844, 1 Fe at 2.950, 1 Fe at 2.973", "bader_charge_e": -1.6}, {"element": "Fe", "height_ang": 1.07, "neighbours_ang": "1 Fe at 2.206, 1 Al at 2.467, 2 Al at 2.475, 1 Al at 2.483, 1 Al at 2.517, 1 Al at 2.553, 1 Al at 2.581, 2 Fe at 2.844, 1 Fe at 2.950, 1 Fe at 2.973", "bader_charge_e": -1.6}, {"element": "Al", "height_ang": 1.32, "neighbours_ang": "1 Fe at 2.385, 1 Fe at 2.405, 1 Fe at 2.467, 2 Fe at 2.475, 1 Fe at 2.483, 1 Fe at 2.517, 1 Al at 2.649, 1 Al at 2.750, 1 Al at 2.769, 2 Al at 2.844", "bader_charge_e": 1.9}], "cell_ang": [[2.844, 0.0, 0.0], [0.0, 4.022, 0.0], [-0.715, 0.948, 22.287]], "atoms_ang": ["Fe 0.000 2.011 0.936", "Al 1.422 4.021 0.929", "Fe 0.001 4.021 2.936", "Al 1.422 2.010 2.951", "Fe 0.001 2.010 4.965", "Al 1.423 4.021 4.945", "Fe 0.000 4.022 6.944", "Al 1.423 2.010 6.981", "Fe -0.024 2.028 9.118", "Al 1.405 4.034 8.871", "Fe 2.153 2.942 11.012", "Al 0.724 0.936 11.259", "Fe 2.129 0.948 13.186", "Al 0.706 2.960 13.149", "Fe 2.128 2.959 15.165", "Al 0.706 0.948 15.186", "Fe 2.128 0.948 17.194", "Al 0.707 2.959 17.180", "Fe 2.129 2.958 19.195", "Al 0.707 0.948 19.201", "Fe 2.129 0.948 21.209", "Al 0.707 2.959 21.209"]}}, "energy_at_the_straight_path's_end_mJ_per_m2": {"r2SCAN": 107, "PBEsol": 254, "RPBE": 233, "LDA": 292}, "perfect_crystal_r2SCAN": {"space_group": "Pm-3m (221)", "unstrained_cell_to_which_the_indices_refer": {"a_ang": 2.844, "b_ang": 2.844, "c_ang": 2.844, "alpha": 90.0, "beta": 90.0, "gamma": 90.0}, "bulk_modulus_at_fixed_shape_and_sites_GPa": 196, "atoms": [{"element": "Fe", "neighbours_ang": "8 Al at 2.463, 6 Fe at 2.844", "bader_charge_e": -2.01}, {"element": "Al", "neighbours_ang": "8 Fe at 2.463, 6 Al at 2.844", "bader_charge_e": 2.01}]}, "run_times": ["r²SCAN relaxation of the perfect crystal, in the DFT code (2 atoms): 19 s on 8 vCPUs (AMD EPYC).", "a search of paths of slip on the learned potential PET-MAD (12 atoms): 17 s on 16 vCPUs (AMD EPYC).", "r²SCAN single points of the perfect crystal, in the DFT code (22 atoms): 65 s on 8 vCPUs (AMD EPYC).", "r²SCAN relaxations and single points along a slip, in the DFT code, 4 runs (22 atoms): 122 to 1,255 s each on 16 vCPUs (AMD EPYC).", "PBEsol search for the perfect crystal's volume, in the DFT code (2 atoms): 4 s on 8 vCPUs (AMD EPYC).", "PBEsol single points on r²SCAN's structures, in the DFT code (22 atoms): 42 s on 16 vCPUs (AMD EPYC).", "RPBE search for the perfect crystal's volume, in the DFT code (2 atoms): 6 s on 8 vCPUs (AMD EPYC).", "RPBE single points on r²SCAN's structures, in the DFT code (22 atoms): 51 s on 16 vCPUs (AMD EPYC).", "LDA search for the perfect crystal's volume, in the DFT code (2 atoms): 4 s on 8 vCPUs (AMD EPYC).", "LDA single points on r²SCAN's structures, in the DFT code (22 atoms): 35 s on 16 vCPUs (AMD EPYC)."]}